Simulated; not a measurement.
{"formula": "YIrAl4Ge2", "space_group": "R-3m", "property": "Bader charges", "method": {"name": "r²SCAN, with Bader's analysis of the density", "program": "our DFT code", "known_error": "In our tests on over 100 crystals, our DFT code's and VASP's mean charges of an element differed by 0.01 e in the median, and by about 0.3 e at most, in perchlorates, where our DFT code's match a calculation with all the electrons."}, "notes": ["Sites are numbered by element in the order of the structure's list, and are given only where an element's atoms differ by 0.05 e or more.", "A Bader charge is not an oxidation state: in a salt it's usually smaller, and in an alloy it also counts how the atoms share the space.", "Our own script averages the atoms' charges, and gives any maximum of the density on a bond between two like atoms of a non-metal or metalloid to those atoms.", "Electrons between the atoms, as in an electride, count as an atom's unless the density has a maximum there.", "The values leave out spin–orbit coupling."], "values": {"mean_charges_e": {"Y": 1.71, "Ir": -4.56, "Al": 1.9, "Ge": -2.38}, "charges_of_unlike_sites_e": {"Al1": 1.97, "Al2": 1.83}, "mean_basin_volumes_Å3": {"Y": 16.2, "Ir": 39.7, "Al": 7.5, "Ge": 33.9}}, "structure": {"cell": {"a": 4.11, "c": 31.561}, "sites": [["Y", "3a", 0, 0, 0], ["Ir", "3b", 0, 0, 0.5], ["Al", "6c", 0, 0, 0.1926], ["Al", "6c", 0, 0, 0.4203], ["Ge", "6c", 0, 0, 0.278]], "relaxed_in": "r²SCAN", "starting_structure": "a guess, made by putting other elements into another crystal's structure, and relaxing or resizing it with learned potentials"}, "ground_state": {"method": "r²SCAN", "program": "our DFT code", "energy_above_hull_meV_per_atom": 0, "magnetic_order": "none"}, "run_times": {"this_property": ["Our DFT code, r²SCAN single point with Bader charges (8 atoms, 722 k-points): 27 s on 4 vCPUs (AMD EPYC)."]}}